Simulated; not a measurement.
{"material": "amorphous Si₆₆Y₂₆Ti₈ oxide", "family": "silicate, aluminate and oxynitride glasses", "design": {"Al": 0, "Mg": 0, "Sr": 0, "La": 0, "Y": 26, "Sc": 0, "Ta": 0, "Ti": 8, "nitrogen": 0}, "nominal_atomic_percent": {"Si": 23.0, "Y": 9.06, "Ti": 2.79, "O": 65.16}, "method": "One small cell of this glass, which a learned potential quenched from the melt. r²SCAN in the DFT code relaxed the atoms without spin, in a cell whose volume the potential had set, and HSE06 was run on the result. A gap lies between a cell's highest filled and lowest empty levels at Γ, so tail and defect states count. The formation energy is from the elements' crystals and O₂ and N₂ molecules, with no correction. The quench is many orders of magnitude faster than any real melt's, and the glass has no hydrogen or pores, so a deposited film may be denser or lighter. This composition may crystallise or unmix when it is really melted.", "check_against_measurements": "None of these values has been checked against measurements.", "atoms_in_the_cell": {"O": 51, "Si": 18, "Ti": 3, "Y": 6}, "shows_crystalline_order": false, "formation_energy_ev_per_atom": -3.134, "r2scan_gap_ev": 3.414, "hse06_gap_ev": 4.715, "relaxation": {"converged": true, "steps": 8, "energy_change_ev": -0.134, "largest_force_left_ev_per_angstrom": 0.053}, "structure_from_the_learned_potential": {"cubic_cell_side_angstrom": 10.36, "positions_angstrom": {"O": [[5.623, 6.055, 9.641], [4.448, 3.819, 9.976], [3.82, 5.795, 7.226], [9.235, 1.472, 2.223], [7.112, 8.779, 8.922], [7.587, 9.329, 1.053], [2.304, 9.476, 9.286], [4.162, 0.512, 3.592], [8.36, 6.143, 1.224], [0.237, 8.043, 4.206], [4.677, 2.748, 6.209], [8.083, 6.201, 4.647], [2.335, 7.315, 5.619], [5.49, 8.949, 2.512], [5.043, 8.694, 5.046], [3.824, 8.413, 7.556], [0.499, 0.121, 0.705], [10.168, 2.717, 0.008], [10.032, 0.512, 5.176], [0.965, 4.94, 1.176], [10.173, 1.832, 7.454], [1.509, 4.308, 9.053], [1.48, 7.528, 0.858], [9.471, 8.518, 9.694], [5.954, 4.86, 1.592], [8.208, 3.974, 2.576], [8.309, 8.743, 6.333], [3.069, 4.244, 4.71], [5.169, 0.308, 7.207], [1.572, 2.312, 5.511], [1.133, 4.752, 6.487], [8.0, 9.33, 3.604], [8.177, 3.896, 5.981], [8.603, 0.749, 9.909], [6.549, 2.565, 7.91], [6.608, 0.963, 2.674], [5.066, 2.962, 3.533], [1.741, 6.348, 3.13], [1.562, 6.825, 8.06], [4.609, 1.698, 1.209], [0.311, 4.073, 4.095], [6.983, 6.013, 7.179], [2.324, 2.752, 0.65], [7.723, 4.194, 10.075], [6.948, 1.372, 5.498], [3.524, 5.81, 1.124], [5.752, 4.844, 5.257], [1.874, 0.162, 6.82], [9.628, 5.352, 8.329], [2.893, 8.645, 3.436], [3.644, 1.443, 9.056]], "Si": [[1.507, 3.884, 5.159], [3.758, 2.346, 0.006], [4.884, 5.22, 0.448], [4.393, 9.246, 3.716], [1.127, 3.677, 0.129], [0.71, 1.197, 6.3], [5.067, 1.552, 2.749], [4.597, 3.732, 4.878], [5.912, 1.68, 6.678], [1.837, 7.656, 4.149], [8.146, 9.512, 9.912], [2.017, 6.177, 1.522], [6.935, 9.705, 2.458], [7.563, 4.69, 1.269], [2.925, 7.106, 7.122], [0.847, 5.343, 7.956], [9.708, 1.271, 0.735], [7.344, 5.268, 5.709]], "Ti": [[0.906, 8.938, 10.216], [3.292, 10.282, 7.946], [9.224, 9.174, 4.933]], "Y": [[9.576, 5.713, 3.181], [5.332, 4.576, 7.905], [8.468, 2.287, 4.062], [7.98, 6.532, 9.326], [8.685, 3.119, 8.246], [6.145, 8.61, 6.847]]}}, "structure_relaxed_by_dft": {"cubic_cell_side_angstrom": 10.36, "positions_angstrom": {"O": [[5.622, 6.045, 9.621], [4.47, 3.805, 9.986], [3.863, 5.851, 7.174], [9.214, 1.442, 2.234], [7.154, 8.797, 8.889], [7.563, 9.312, 1.044], [2.195, 9.5, 9.237], [4.158, 0.519, 3.634], [8.355, 6.149, 1.193], [0.224, 7.997, 4.19], [4.646, 2.718, 6.191], [8.075, 6.184, 4.674], [2.316, 7.344, 5.621], [5.459, 8.964, 2.507], [5.036, 8.689, 5.038], [3.789, 8.448, 7.556], [0.539, 0.151, 0.752], [10.18, 2.734, 0.058], [10.023, 0.482, 5.221], [0.973, 4.963, 1.17], [10.176, 1.855, 7.461], [1.539, 4.293, 9.062], [1.493, 7.532, 0.884], [9.493, 8.532, 9.742], [5.973, 4.857, 1.585], [8.225, 3.99, 2.568], [8.31, 8.709, 6.289], [3.08, 4.247, 4.705], [5.151, 0.304, 7.209], [1.528, 2.32, 5.455], [1.167, 4.731, 6.499], [7.977, 9.334, 3.595], [8.212, 3.834, 5.938], [8.636, 0.742, 9.928], [6.534, 2.559, 7.87], [6.591, 0.96, 2.665], [5.081, 2.962, 3.528], [1.791, 6.341, 3.139], [1.589, 6.801, 8.065], [4.596, 1.68, 1.228], [0.325, 4.161, 4.09], [7.034, 5.887, 7.217], [2.337, 2.768, 0.692], [7.72, 4.204, 10.05], [6.917, 1.352, 5.474], [3.544, 5.806, 1.106], [5.775, 4.799, 5.278], [1.914, 0.229, 6.808], [9.659, 5.342, 8.332], [2.873, 8.668, 3.43], [3.602, 1.448, 9.082]], "Si": [[1.512, 3.901, 5.14], [3.756, 2.349, 0.032], [4.906, 5.218, 0.442], [4.375, 9.251, 3.721], [1.141, 3.687, 0.146], [0.698, 1.223, 6.297], [5.055, 1.541, 2.77], [4.603, 3.717, 4.879], [5.89, 1.67, 6.655], [1.828, 7.661, 4.141], [8.157, 9.517, 9.918], [2.04, 6.171, 1.534], [6.908, 9.702, 2.448], [7.583, 4.691, 1.253], [2.921, 7.124, 7.114], [0.875, 5.324, 7.963], [9.717, 1.281, 0.758], [7.371, 5.208, 5.719]], "Ti": [[0.902, 8.962, 10.279], [3.259, 10.297, 7.963], [9.206, 9.164, 4.912]], "Y": [[9.558, 5.777, 3.195], [5.302, 4.553, 7.903], [8.429, 2.277, 4.073], [8.003, 6.52, 9.308], [8.657, 3.139, 8.196], [6.108, 8.641, 6.843]]}}, "run_times": ["a learned potential's quench at 7 K/ps in LAMMPS, 4 melts to a run, 4 runs (399 atoms): 3,564 to 4,751 s each on 4 vCPUs (AMD EPYC).", "a learned potential's quench of 6 small cells in LAMMPS (80 atoms): 233 s on 4 vCPUs (AMD EPYC).", "r²SCAN relaxation, 6 runs (78 to 83 atoms): 28 to 97 s each on 16 vCPUs (AMD EPYC, Intel Xeon).", "r²SCAN single point, 6 runs (78 to 83 atoms): 6 to 13 s each on 16 vCPUs (AMD EPYC, Intel Xeon).", "HSE06 single point, 6 runs (78 to 83 atoms): 13 to 38 s each on 16 vCPUs (AMD EPYC, Intel Xeon)."]}